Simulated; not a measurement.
{"series": "Paramagnetic pairs with a vacancy of O in hexagonal La₂O₃, at the charge -2", "what_changes": "its partner (a small v is a vacancy)", "about": "These values are gathered from the members' own records, and the series may have further members that aren't given here. A pair of members is compared in the methods that have both. The methods disagree on it if two put it in opposite orders, each by more than any stated margin, and it's otherwise too close to tell if one is within that margin. Signs are counted likewise. A percentage is null where the mean size is within the margin. Agreement between methods doesn't show that they're right.", "quantities": [{"quantity": "the principal hyperfine coupling of ¹³⁹La, for the shell and along the axis where it's largest in HSE06, in MHz", "methods_and_checks": ["These are calculated by DFT in VASP, in HSE06, a dielectric-dependent PBE0, r²SCAN and PBEsol, all at HSE06's static structure, with no spin–orbit coupling. Even in the hybrids, a small isotropic part can be off by tens of per cent or more for that reason, as each record's tests on radicals show. Each cell has one k-point. For the same spin density a coupling goes as 1/S. Against measured couplings, HSE06's median error in size was 7% for nuclei other than transition-metal guests' own, which passed our check, and 39% for those, which missed it: d³ and d⁵ ions were too small, and the d⁷ and d⁸ ions of Co, Ni and Cu too large."], "members": [{"member": "Al_La, S = 1", "note": "on site 2 of O's 2 kinds (4 La at a mean 2.39 Å in the crystal); another state is close; its spin is spread widely", "HSE06": 63.6}, {"member": "F_O, S = 3/2", "note": "on site 1 of O's 2 kinds (6 La at a mean 2.73 Å in the crystal) and site 2 of O's 2 kinds (4 La at a mean 2.39 Å in the crystal); another state is close", "HSE06": 98.3, "DD-PBE0": 97.2, "r²SCAN": 97.5}, {"member": "H_i, S = 3/2", "note": "on site 2 of O's 2 kinds (4 La at a mean 2.39 Å in the crystal); another state is close", "HSE06": 178.0, "DD-PBE0": 179.0, "r²SCAN": 187.0}, {"member": "Hf_La, S = 3/2", "note": "on site 2 of O's 2 kinds (4 La at a mean 2.39 Å in the crystal); another state is close", "HSE06": 73.9, "DD-PBE0": 71.6, "r²SCAN": 93.0}, {"member": "Zr_La, S = 3/2", "note": "on site 2 of O's 2 kinds (4 La at a mean 2.39 Å in the crystal); a small coupling of Zr is rough", "HSE06": 76.6, "DD-PBE0": 74.0, "r²SCAN": 94.1}, {"member": "v_La, S = 1/2", "note": "on site 2 of O's 2 kinds (4 La at a mean 2.39 Å in the crystal)", "HSE06": 382.0, "DD-PBE0": 384.0, "r²SCAN": 395.0}, {"member": "v_O, S = 1", "note": "on site 1 of O's 2 kinds (6 La at a mean 2.73 Å in the crystal) and site 2 of O's 2 kinds (4 La at a mean 2.39 Å in the crystal)", "HSE06": 180.0, "DD-PBE0": 174.0, "r²SCAN": 245.0}]}, {"quantity": "the principal hyperfine coupling of ¹⁷O, for the shell and along the axis where it's largest in HSE06, in MHz", "methods_and_checks": ["These are calculated by DFT in VASP, in HSE06, a dielectric-dependent PBE0, r²SCAN and PBEsol, all at HSE06's static structure, with no spin–orbit coupling. Even in the hybrids, a small isotropic part can be off by tens of per cent or more for that reason, as each record's tests on radicals show. Each cell has one k-point. For the same spin density a coupling goes as 1/S. Against measured couplings, HSE06's median error in size was 7% for nuclei other than transition-metal guests' own, which passed our check, and 39% for those, which missed it: d³ and d⁵ ions were too small, and the d⁷ and d⁸ ions of Co, Ni and Cu too large."], "members": [{"member": "Al_La, S = 1", "note": "on site 2 of O's 2 kinds (4 La at a mean 2.39 Å in the crystal); another state is close; its spin is spread widely", "HSE06": -5.25}, {"member": "F_O, S = 3/2", "note": "on site 1 of O's 2 kinds (6 La at a mean 2.73 Å in the crystal) and site 2 of O's 2 kinds (4 La at a mean 2.39 Å in the crystal); another state is close", "HSE06": -3.15, "DD-PBE0": -3.1, "r²SCAN": -2.97, "PBEsol": -2.2}, {"member": "H_i, S = 3/2", "note": "on site 2 of O's 2 kinds (4 La at a mean 2.39 Å in the crystal); another state is close", "HSE06": -3.23, "DD-PBE0": -3.18, "r²SCAN": -4.4, "PBEsol": -1.71}, {"member": "Hf_La, S = 3/2", "note": "on site 2 of O's 2 kinds (4 La at a mean 2.39 Å in the crystal); another state is close", "HSE06": -4.08, "DD-PBE0": -4.03, "r²SCAN": -5.87, "PBEsol": -2.34}, {"member": "Zr_La, S = 3/2", "note": "on site 2 of O's 2 kinds (4 La at a mean 2.39 Å in the crystal); a small coupling of Zr is rough", "HSE06": -4.07, "DD-PBE0": -4.02, "r²SCAN": -5.87, "PBEsol": -2.25}, {"member": "v_La, S = 1/2", "note": "on site 2 of O's 2 kinds (4 La at a mean 2.39 Å in the crystal)", "HSE06": -9.99, "DD-PBE0": -9.97, "r²SCAN": -10.5, "PBEsol": -10.2}, {"member": "v_O, S = 1", "note": "on site 1 of O's 2 kinds (6 La at a mean 2.73 Å in the crystal) and site 2 of O's 2 kinds (4 La at a mean 2.39 Å in the crystal)", "HSE06": -4.59, "DD-PBE0": -4.56, "r²SCAN": -5.15, "PBEsol": -3.15}]}]}